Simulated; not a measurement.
{"series": "Ordered monolayers: R–SO₃H → RSO₃* + ½ H₂; bare Al(111); 4.15 molecules per nm²", "what_changes": "the tail", "about": "These values are gathered from the members' own records, and the series may have further members that aren't given here. A pair of members is compared in the methods that have both. The methods disagree on it if two put it in opposite orders, each by more than any stated margin, and it's otherwise too close to tell if one is within that margin. Signs are counted likewise. A percentage is null where the mean size is within the margin. Agreement between methods doesn't show that they're right.", "quantities": [{"quantity": "the energy of the equation, per molecule, in eV", "members": [{"member": "R = butyl", "rev-vdW-DF2": -2.42, "r²SCAN+rVV10": -2.44, "optB88-vdW": -2.72, "BEEF-vdW": -2.21}, {"member": "R = phenyl", "rev-vdW-DF2": -2.24, "r²SCAN+rVV10": -2.28, "optB88-vdW": -2.54, "BEEF-vdW": -1.97}, {"member": "R = octyl", "rev-vdW-DF2": -2.75, "r²SCAN+rVV10": -2.75, "optB88-vdW": -3.19, "BEEF-vdW": -2.51}, {"member": "R = dodecyl", "rev-vdW-DF2": -3.04, "r²SCAN+rVV10": -3.06, "optB88-vdW": -3.61, "BEEF-vdW": -2.69}, {"member": "R = octadecyl", "rev-vdW-DF2": -3.54, "r²SCAN+rVV10": -3.55, "optB88-vdW": -4.33, "BEEF-vdW": -3.03}], "agreement": {"margin": 0.1, "r²SCAN+rVV10 against rev-vdW-DF2": {"on_each_member's_sign": {"agree": 5, "disagree": 0}, "on_each_pair's_order": {"agree": 10, "disagree": 0}, "mean_difference": -0.018, "mean_absolute_difference_as_percent_of_the_mean_size": 0.6, "mean_absolute_difference_in_changes_between_members_as_percent_of_their_mean_size": 2.8}, "optB88-vdW against rev-vdW-DF2": {"on_each_member's_sign": {"agree": 5, "disagree": 0}, "on_each_pair's_order": {"agree": 10, "disagree": 0}, "mean_difference": -0.48, "mean_absolute_difference_as_percent_of_the_mean_size": 17.2, "mean_absolute_difference_in_changes_between_members_as_percent_of_their_mean_size": 38.8}, "BEEF-vdW against rev-vdW-DF2": {"on_each_member's_sign": {"agree": 5, "disagree": 0}, "on_each_pair's_order": {"agree": 10, "disagree": 0}, "mean_difference": 0.316, "mean_absolute_difference_as_percent_of_the_mean_size": 11.3, "mean_absolute_difference_in_changes_between_members_as_percent_of_their_mean_size": 22.0}}}, {"quantity": "the change of work function, in eV"}]}